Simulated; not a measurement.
{"reaction": "GaF3 + CH3OH → Ga(CH3O)F2 + HF", "what": "Protolysis in the gas: the CH3O of CH3OH takes the place of F on Ga, and that leaves with its H.", "about": "One reaction of two uncharged molecules in the gas. The first is a precursor for atomic layer or chemical vapour deposition, a fragment of one or the product of its earlier exchanges, and the other a co-reactant, etchant, by-product or radical that it may meet. Such reactions run where doses overlap, and are only analogues of those on a surface. The reaction was listed by rule, so the same pair may react faster in another way, and its molecules may never have been made. Each is taken as a monomer, though some, such as BH3 and many of Al's, dimerise. Formulas show which atoms are joined, and no multiple bonds.", "method": {"program": "PySCF 2.15.1, in Gaussian basis sets with density fitting. Elements beyond Kr have scalar-relativistic core potentials, and lighter ones no relativity.", "search": "The learned potential OrbMol-v2 searched each molecule's shapes, conformers and spins. It sought the path from random guesses with the bonds half made, and by drawing the free molecules together, and followed each saddle down on both sides. Isomers of one complex are taken to interconvert freely.", "structures": "The lowest few forms of each molecule and the lowest path's saddles were relaxed in ωB97X-D3(BJ), in def2-TZVP with def2-SVP on C and H. So were that path's intermediates, and the reactants' complex and the deepest one where the potential binds them by over 34 kJ/mol, in one whole spin. That functional also gave the harmonic vibrations (by finite differences), the dipoles, the Mayer bond orders and the Hirshfeld charges, whose free atoms are spherical, spin-restricted Hartree–Fock ones.", "energies": "Single points on those structures in def2-TZVPD, with no counterpoise correction. ωB97M-V is the main method, and each molecule has the spin that is lowest in it. Open shells are unrestricted, and so is a singlet saddle, pair's complex or molecule with a partly filled d shell, where ωB97X-D3(BJ) finds that lower. Those states were tested for stability only in that functional, from which the others start. The d⁰ molecules of Cr, Ru and Os were tested too, unless a doubt says otherwise, but are taken as open shells only where all four functionals prefer that by 8 kJ/mol or more, since exact exchange favours it. Other singlet molecules are restricted and untested. r²SCAN has no exact exchange, and usually puts barriers too low. Spin–orbit coupling is left out, but for the levels of free O, OH and halogen atoms, which are from separate first-order PBE0 runs in our DFT code.", "CCSD(T)": "On restricted Hartree–Fock orbitals with a frozen core, in def2-TZVPP, plus MP2's change on going to def2-QZVPP. It isn't extrapolated to a complete basis. Transition metals' outer s and p shells, and the d shells of Ga to Br and In to I, are correlated in these valence bases with no counterpoise correction, which overbinds their saddles and complexes (by up to 26 kJ/mol, or 39%, in a few tests in MP2).", "thermal_terms": "Ideal gases at 1 bar, of rigid rotors with unscaled harmonic vibrations, each in one conformer. The entropy of modes under about 100 cm⁻¹ is damped by Grimme's formula. All the methods share these terms.", "rates": "Transition-state theory from the free reactants over each saddle, with Eckart's tunnelling. That is in series with their meeting, as hard spheres 5 Å across, and with the products' parting, by detailed balance with such a meeting (or for a single product, with its falling apart at kT/h). They're forward rates, in the limit of high pressure, with any complex in a steady state. An error of 10 kJ/mol changes one eightfold at 300 °C. The shared entropies' error can be tenfold too, and isn't in the spread."}, "known_errors": ["Against measurements on small molecules, ωB97M-V missed three of our five marks. Its reaction enthalpies are off by 7 kJ/mol on average (8%) in 27 cases with no transition metal, which passed, and by 20 (24%) in 14 with one, which missed. Its 16 rates of abstraction are off threefold on average, which passed. Its 12 other rates are off twentyfold, and their changes between like cases by 106%, which missed. The worst are its only two of transition metals: Ti(NMe2)4 with NH3 is ten million times too slow, for no known reason, and Fe(CO)4 with H2, which changes spin, 20,000 times too fast. Its 20 activation energies are off by 7 kJ/mol (42%), which missed. In that order CCSD(T), which lacks that Ti case, is off by 6%, 16%, elevenfold, eightfold and 21%. Four more cases have no calculated rate. Nearly all the rates are of silanes and germanes, and none is of Mo, W, Ru, Rh or Ir, nor of an exchange between centres, a silylation, an addition to an oxo or a transfer of O.", "In 47 random cases with a rate, most of them small, a separate search from other random starts gave one over ten times higher in 1 (2%), by 300,000 times, and over ten times lower in 2.", "DFT refines only the potential's lowest saddle for a stage, unless that fails. "], "molecules": {"GaF3": {"spin": "singlet", "reacting_bonds": ["Ga–F 1.73 Å, order 1.06"], "charges_e": ["Ga +0.83"], "dipole_D": 0.02, "symmetry_number": 6}, "CH3OH": {"spin": "singlet", "reacting_bonds": ["H–O 0.96 Å, order 0.98"], "dipole_D": 1.78, "symmetry_number": 1}, "Ga(CH3O)F2": {"spin": "singlet", "reacting_bonds": ["Ga–O 1.75 Å, order 1.18"], "charges_e": ["Ga +0.77"], "dipole_D": 2.31, "symmetry_number": 1}, "HF": {"spin": "singlet", "reacting_bonds": ["H–F 0.93 Å, order 0.97"], "dipole_D": 1.9, "symmetry_number": 1}}, "reaction_enthalpy_at_298_K_kJ_mol": {"ωB97M-V": 18.8, "PW6B95-D3(BJ)": 18.9, "PBE0-D3(BJ)": 17.9, "r²SCAN-D4": 19.3, "CCSD(T)": 13.2, "range": "6.1 kJ/mol, 35% of their mean size", "signs": "agree"}, "of_which_zero_point_kJ_mol": -5.9, "reaction_entropy_at_298_K_J_mol_K": -3.1, "ωB97M-V_reaction_free_energy_at_1_bar_kJ_mol": {"100 °C": 20.5, "200 °C": 21.4, "300 °C": 22.3, "400 °C": 23.2}, "paths": [{"whole_spin": "singlet", "tries": 64, "path": "The lowest found. A lower one may exist.", "stages": [{"no_barrier": "On the potential the free products can fall together into the reactants' complex with no barrier. ωB97X-D3(BJ) single points at 19 places on that approach, from +1 to -157 kJ/mol over those molecules in their lowest spins, show none over 4 kJ/mol, though one between two of them wouldn't show, and that functional and basis tend to bind more than ωB97M-V does."}], "lowest_complexes_found": [{"what": "the reactants' complex", "enthalpy_over_the_free_reactants_at_298_K_kJ_mol": {"ωB97M-V": -120.7, "PW6B95-D3(BJ)": -115.2, "PBE0-D3(BJ)": -116.2, "r²SCAN-D4": -123.8, "range": "8.6 kJ/mol, 7% of their mean size", "signs": "agree"}, "entropy_at_298_K_J_mol_K": -134.7, "parting": ["Ga–F 1.76 Å, order 0.97", "H–O 0.97 Å, order 0.94"], "forming": ["Ga–O 2.01 Å, order 0.46", "H–F 2.60 Å, order 0.00"], "charge_on_the_first_reactants_atoms_e": -0.32}]}], "rates": {"no_saddle": "The methods enter only by the reaction's free energy, so their agreement says nothing of the rate's error.", "°C": [100, 200, 300, 400], "log10_rate_constant_cm3_per_molecule_and_s": {"ωB97M-V": [-12.1, -11.6, -11.2, -11.0], "PW6B95-D3(BJ)": [-12.2, -11.6, -11.2, -11.0], "PBE0-D3(BJ)": [-12.0, -11.5, -11.1, -10.9], "r²SCAN-D4": [-12.2, -11.6, -11.3, -11.0], "CCSD(T)": [-11.4, -11.0, -10.7, -10.5], "range": [0.8, 0.6, 0.6, 0.5]}, "ωB97M-V_log10_chance_per_collision": [-2.8, -2.3, -2.0, -1.7], "ωB97M-V_limited_at_300_°C_by": "the products' parting, so this is only a ceiling, and the need to line up can make the real rate far lower"}, "doubts": ["Some of these results are doubtful; see the notes after them."], "notes_on_the_results": {"doubts": ["At 100 °C and 1 bar a complex's free energy in ωB97M-V is 70 kJ/mol under both the free reactants' and the products'. So once collisions have cooled it the pair can be held there, and the products may come far more slowly than this rate, which counts only free reactants."]}, "run_times": ["search over shapes, conformers and spins, with the learned potential OrbMol-v2, 4 runs (2 to 8 atoms): 12 to 23 s each on 4 vCPUs (AMD EPYC, Intel Xeon).", "ωB97X-D3(BJ) relaxations and vibrations, and single points in four functionals, in PySCF, 3 runs (2 to 6 atoms): 10 to 86 s each on 4 vCPUs (AMD EPYC, Intel Xeon).", "ωB97X-D3(BJ) relaxations and vibrations, and single points in four functionals, in PySCF (8 atoms): 129 s on 8 vCPUs (AMD EPYC).", "search for a reaction's path, with the learned potential OrbMol-v2 (10 atoms): 151 s on 16 vCPUs (Intel Xeon).", "ωB97X-D3(BJ) single points along a path, in PySCF (10 atoms): 142 s on 8 vCPUs (AMD EPYC).", "ωB97X-D3(BJ) relaxation of a complex, its vibrations, and single points in four functionals, in PySCF (10 atoms): 371 s on 8 vCPUs (Intel Xeon).", "CCSD(T) in a triple-zeta basis, and MP2 in that and a quadruple-zeta one, in PySCF, 3 runs (2 to 6 atoms): 4 to 91 s each on 4 vCPUs (AMD EPYC, Intel Xeon).", "CCSD(T) in a triple-zeta basis, and MP2 in that and a quadruple-zeta one, in PySCF (8 atoms): 367 s on 8 vCPUs (AMD EPYC)."]}